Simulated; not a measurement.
{"property": "cleavage", "host": "MgO", "host_structure": "rock-salt", "plane": "(2 1 1)", "series": ["The cleavage of rock-salt MgO", "The cleavage of rock-salt crystals on (2 1 1)"], "definition": "The work of separation is the energy to part the crystal at a cut, per unit area, and so is the sum of the two new faces' energies. The rigid one moves the two sides apart with no atom relaxed, and the traction is its slope with the opening. The cut is the one with the lowest relaxed work that was found in the plane's own cell, and the lowest work also counts any wider cell that was searched. Griffith's toughness is the stress intensity at which a sharp mode-I crack on this plane releases the lowest work, by anisotropic elasticity in plane strain. It is given as a range over the directions of the crack's front. It leaves out lattice trapping and plastic flow, so a ductile metal's real toughness is far higher. The z axis is the plane's normal, so a slab's upper face is (2 1 1).", "method": "r²SCAN in VASP 6.6.1 (a patched build), on 36 atoms that are 15.4 Å thick, in a cell of 2.97 × 7.27 Å, with about 12.5 Å of vacuum once they're apart. The learned potential PET-MAD ranked 2 cuts of the plane's own cell, and searched the lowest for other forms, in 36 relaxations from shakes and bursts of heat. It searched 3 doubled cells likewise, for reconstructions and stepped cuts, in 3094 more. r²SCAN then relaxed the starts that are listed, and every value and structure here is DFT's. No atom was added or removed, and a reconstruction of a longer period would be missed. Forms in which N or O pairs as in a molecule were left out, where there was any other. Proposed forms in which a layer peels off were left out, since in a metastable crystal they begin another phase. So were clean faces on which the search's heat or hard shakes had put an atom on another element's site, or sunk one metal below another, which takes diffusion. The slab's middle, with 8 of its atoms, was held as in the crystal. The rest was relaxed on 10 k-points, and the energy is on 24 k-points, with Gaussian smearing of 0.07 eV and, where its faces differ, a dipole correction. A relaxation had that only if the slab has a gap and its two vacuum levels differ by over 1 eV. The closed cell has the same points in the plane, and its cut was opened by lengthening its third vector. All values are from plane waves to 600 eV and the PAW datasets Mg and O_GW_new. Stresses were corrected for the basis's Pulay stress. Moments, parallel on each face, were tried on the atoms that lose bonds, in the rigid cut and in any low slab with a gap under 0.6 eV. A magnetic state is given if it's over 4 meV lower, so where moments are just setting in, a traction can be too high by a few per cent of the peak. PBEsol and r²SCAN+rVV10 repeated the key energies, and the traction at r²SCAN's peak, as single points on its structures, strained to their own lattices, but for r²SCAN+rVV10, which is on r²SCAN's. HSE06 repeated the relaxed work on the unstrained structures and 10 k-points, with r²SCAN's change to the finer mesh added. The other functionals had the starting moments of r²SCAN's magnetic states, and tried no others. Bader's charges are from critic2. Neighbours are listed out to 2.56 Å, or to 1.22 times the nearest one's distance if that is more, and gaps are those on the k-mesh. There is no spin–orbit coupling, zero-point motion or temperature.", "known_errors": "On the cases calculated so far, the main method missed its check against published measurements, most of them taken from abstracts or at second hand: Griffith's toughness was off by 31% (0.18 MPa√m) at the median of 37 measured planes of brittle crystals, and too low in 25, and the order was right in 92% of the pairs whose measurements differ by over 30%. The plane of lowest toughness was one that is seen to cleave most readily in 36 of 47 crystals. In a sample of planes, a finer k-mesh or a thicker slab moved the work by under 1%, but by 3% where a face reconstructs deeply. Single points in a second code, our DFT code, on the same structures gave most works within 2%, and all within about 4%. With dispersion a slab still attracts its images: twice the vacuum raised such functionals' works by up to 0.013 J/m², which is 3% of a layered crystal's. A harder search of the wider cells was then added wherever a wider form competes, except in metallic elements, but such a plane may have a still lower one. The traction is that of the cut of the lowest rigid work, and on the learned potential another cut's peak is over 10% lower in 4% of planes.", "doubts": ["Some of these results are doubtful; see the notes after them."], "rigid_work_of_separation_J_per_m2": {"r2SCAN": 8.76, "PBEsol": 8.2, "r2SCAN+rVV10": 9.11}, "relaxed_work_of_separation_J_per_m2": {"r2SCAN": 6.28, "PBEsol": 5.89, "r2SCAN+rVV10": 6.67, "HSE06": 6.02}, "relaxed_work_of_separation_in_a_wider_cell_J_per_m2": {"r2SCAN": 4.6, "PBEsol": 4.29, "r2SCAN+rVV10": 5.02, "HSE06": 4.29}, "agreement_on_the_lowest_work": "The methods span 0.73 J/m², or 16% of their mean size.", "peak_traction_GPa": {"r2SCAN": 49.3, "PBEsol": 45.6, "r2SCAN+rVV10": 50.2}, "agreement_on_the_traction": "The methods span 4.6 GPa, or 10% of their mean size.", "opening_at_the_peak_r2SCAN_ang": 0.71, "Griffith_toughness_r2SCAN_MPa_sqrt_m": [1.24, 1.26], "stiffness_along_the_normal_r2SCAN_GPa": 367, "cut": {"bonds_broken_in_the_cell": "8 Mg–O of 2.10 Å", "outermost_atoms": "1 Mg + 1 O on both faces", "gap_between_its_atomic_planes_ang": 0.86, "bonds_broken_per_nm2": 37.1, "rigid_work_per_broken_bond_r2SCAN_eV": 1.47}, "perfect_crystal_r2SCAN": {"space_group": "Fm-3m (225)", "conventional_cell_to_which_the_indices_refer": {"a_ang": 4.195}, "gap_eV": 5.73, "atoms": [{"element": "Mg", "neighbours_ang": "6 O at 2.098", "bader_charge_e": 1.67}, {"element": "O", "neighbours_ang": "6 Mg at 2.098", "bader_charge_e": -1.67}]}, "rigid_opening_r2SCAN": {"columns": ["opening_ang", "energy_J_per_m2", "traction_GPa", "gap_eV", "largest_moment_muB"], "rows": ["0 | 0.0 | 0.0 | 5.73 | –", "0.15 | 0.184 | 22.8 | 5.53 | –", "0.3 | 0.642 | 37.0 | 5.1 | –", "0.45 | 1.263 | 45.0 | 4.56 | –", "0.6 | 1.969 | 48.6 | 3.99 | –", "0.71 | 2.509 | 49.3 | 3.56 | –", "0.8 | 2.951 | 48.9 | 3.21 | –", "1.05 | 4.134 | 45.1 | 2.3 | –", "1.4 | 5.568 | 36.5 | 1.24 | –", "1.9 | 7.074 | 24.0 | 0.2 | –", "2.6 | 8.165 | 8.36 | 0.11 | 0.28", "3.6 | 8.597 | 1.92 | 0.22 | 0.42", "apart | 8.761 | – | 0.32 | 0.43"]}, "starts_on_the_coarser_mesh_r2SCAN": [{"start": "the rigid cut", "work_J_per_m2": 7.12}, {"start": "the potential's lowest", "work_J_per_m2": 6.28, "ended": "as the one given"}, {"start": "a shake of the best", "work_J_per_m2": 6.28}, {"start": "the potential's lowest", "cells": 2, "cut": "another, which is stepped", "work_J_per_m2": 4.6, "ended": "as the one given"}, {"start": "the potential's lowest", "cells": 2, "cut": "another, which is stepped", "work_J_per_m2": 5.13}, {"start": "a shake of the best", "cells": 2, "cut": "another, which is stepped", "work_J_per_m2": 4.6}], "relaxed_slab_r2SCAN": {"slab_gap_eV": 1.26, "ionisation_energy_of_the_highest_filled_level_which_may_be_a_surface_state_eV": 3.28, "outermost_atoms_of_either_face": [{"element": "Mg", "depth_ang": 0.0, "moved_outwards_ang": 0.35, "moved_sideways_ang": 1.87, "neighbours_ang": "1 O at 1.876, 2 O at 1.907, 1 Mg at 2.364", "bader_charge_e": 1.59}, {"element": "O", "depth_ang": 0.42, "moved_outwards_ang": -0.06, "moved_sideways_ang": 0.06, "neighbours_ang": "1 Mg at 1.876, 2 Mg at 2.005, 1 Mg at 2.171", "bader_charge_e": -1.62}, {"element": "O", "depth_ang": 1.06, "moved_outwards_ang": 0.15, "moved_sideways_ang": 0.1, "neighbours_ang": "2 Mg at 1.907, 1 Mg at 2.131, 2 Mg at 2.276", "bader_charge_e": -1.65}, {"element": "Mg", "depth_ang": 1.21, "moved_outwards_ang": 0.0, "moved_sideways_ang": 0.06, "neighbours_ang": "2 O at 2.005, 2 O at 2.079, 1 O at 2.130", "bader_charge_e": 1.67}, {"element": "O", "depth_ang": 2.05, "moved_outwards_ang": 0.02, "moved_sideways_ang": 0.08, "neighbours_ang": "2 Mg at 2.052, 1 Mg at 2.064, 2 Mg at 2.079", "bader_charge_e": -1.66}], "structure": {"cell_ang": [[2.966, 0.0, 0.0], [0.0, 7.266, 0.0], [0.0, 0.0, 27.1]], "atoms_ang": ["Mg 2.966 -2.978 5.896", "O -2.967 6.117 6.314", "Mg 4.450 -7.324 7.105", "O -1.483 3.732 6.957", "Mg 5.933 -9.560 8.159", "O 0.000 1.135 7.943", "Mg 7.416 -12.146 8.609", "O 1.483 -1.202 8.901", "Mg 8.899 -14.477 9.703", "O 2.966 -3.639 9.621", "Mg 10.382 -16.969 10.573", "O 4.450 -6.044 10.533", "Mg 11.866 -19.384 11.353", "O 5.933 -8.485 11.399", "Mg 13.349 -21.799 12.244", "O 7.416 -10.899 12.244", "Mg 14.832 -24.221 13.101", "O 8.899 -13.322 13.101", "Mg 16.315 -26.643 13.957", "O 10.382 -15.744 13.957", "Mg 17.799 -29.065 14.813", "O 11.866 -18.166 14.813", "Mg 19.282 -31.480 15.704", "O 13.349 -20.580 15.659", "Mg 20.765 -33.896 16.484", "O 14.832 -23.021 16.524", "Mg 22.248 -36.387 17.355", "O 16.315 -25.426 17.437", "Mg 23.732 -38.718 18.448", "O 17.799 -27.863 18.157", "Mg 25.215 -41.304 18.899", "O 19.282 -30.200 19.115", "Mg 26.698 -43.540 19.953", "O 20.765 -32.798 20.100", "Mg 28.181 -47.886 21.161", "O 22.248 -35.182 20.744"]}}, "slab_in_the_wider_cell_r2SCAN": {"cell": "5.93 × 7.27 Å", "sort": "a stepped cut, which shares the atoms otherwise between the sides", "slab_gap_eV": 3.21, "ionisation_energy_of_the_highest_filled_level_which_may_be_a_surface_state_eV": 4.48, "outermost_atoms_of_either_face": [{"element": "Mg", "depth_ang": 0.0, "neighbours_ang": "3 O at 1.895", "bader_charge_e": 1.63}, {"element": "O", "depth_ang": 0.62, "neighbours_ang": "1 Mg at 1.893, 1 Mg at 1.992, 1 Mg at 2.041, 1 Mg at 2.060", "bader_charge_e": -1.65}, {"element": "Mg", "depth_ang": 1.35, "neighbours_ang": "2 O at 1.992, 3 O at 2.125", "bader_charge_e": 1.68}, {"element": "O", "depth_ang": 1.41, "neighbours_ang": "1 Mg at 1.900, 3 Mg at 2.010", "bader_charge_e": -1.64}, {"element": "Mg", "depth_ang": 1.45, "neighbours_ang": "4 O at 2.037, 1 O at 2.160", "bader_charge_e": 1.66}], "structure": {"cell_ang": [[5.933, 0.0, 0.0], [0.0, 7.266, 0.0], [0.0, 0.0, 27.9]], "atoms_ang": ["Mg 4.450 -2.153 5.723", "O -0.057 6.193 6.338", "Mg 7.416 -7.310 7.072", "O 3.023 6.193 6.338", "Mg 4.450 -7.144 7.176", "O -1.483 3.837 7.130", "Mg 8.989 -9.541 8.011", "O 2.937 1.203 7.998", "Mg 5.843 -9.541 8.011", "O 0.030 1.203 7.998", "Mg 10.383 -12.052 8.606", "O 4.450 -1.150 8.920", "Mg 7.416 -12.238 8.867", "O 1.483 -1.260 8.808", "Mg 11.851 -14.500 9.703", "O 5.965 -3.624 9.604", "Mg 8.914 -14.500 9.703", "O 2.935 -3.624 9.604", "Mg 13.349 -16.963 10.520", "O 7.416 -6.068 10.563", "Mg 10.383 -16.955 10.548", "O 4.450 -6.034 10.557", "Mg 14.846 -19.377 11.379", "O 8.895 -8.485 11.393", "Mg 11.853 -19.377 11.379", "O 5.938 -8.485 11.393", "Mg 16.316 -21.799 12.244", "O 10.383 -10.899 12.244", "Mg 13.349 -21.799 12.244", "O 7.416 -10.899 12.244", "Mg 17.799 -24.221 13.101", "O 11.866 -13.321 13.101", "Mg 14.832 -24.221 13.101", "O 8.899 -13.321 13.101", "Mg 19.282 -26.643 13.957", "O 13.349 -15.744 13.957", "Mg 16.316 -26.643 13.957", "O 10.383 -15.744 13.957", "Mg 20.765 -29.065 14.813", "O 14.832 -18.166 14.813", "Mg 17.799 -29.065 14.813", "O 11.866 -18.166 14.813", "Mg 22.248 -31.487 15.670", "O 16.316 -20.588 15.670", "Mg 19.282 -31.487 15.670", "O 13.349 -20.588 15.670", "Mg 23.745 -33.909 16.534", "O 17.794 -23.002 16.521", "Mg 20.752 -33.909 16.534", "O 14.837 -23.002 16.521", "Mg 25.215 -36.331 17.366", "O 19.282 -25.453 17.357", "Mg 22.248 -36.323 17.394", "O 16.316 -25.419 17.350", "Mg 26.684 -38.786 18.211", "O 20.797 -27.863 18.310", "Mg 23.746 -38.786 18.211", "O 17.767 -27.863 18.310", "Mg 28.181 -41.048 19.047", "O 22.248 -30.227 19.105", "Mg 25.215 -41.234 19.308", "O 19.282 -30.337 18.993", "Mg 29.755 -43.745 19.903", "O 23.702 -32.690 19.916", "Mg 26.608 -43.745 19.903", "O 20.795 -32.690 19.916", "Mg 31.148 -46.142 20.738", "O 25.215 -35.324 20.784", "Mg 28.181 -45.976 20.841", "O 20.709 -37.681 21.575", "Mg 31.148 -51.133 22.191", "O 23.788 -37.681 21.575"]}}, "notes_on_the_results": {"doubts": ["Even in the plane's own cell, the clean faces are a reconstruction that the search found, and which may need heat to form. Relaxed as they were cut, their work without spin is 0.84 J/m², or 13%, higher."]}, "run_times": ["r²SCAN relaxation of the crystal, in VASP (2 atoms): 50 s on 16 vCPUs (AMD EPYC).", "a search of cuts and their faces on the learned potential PET-MAD (36 atoms): 193 s on 16 vCPUs (AMD EPYC).", "r²SCAN relaxation of a slab, in VASP, 5 runs (36 to 72 atoms): 522 to 2,463 s each on 32 vCPUs (AMD EPYC, Intel Xeon).", "r²SCAN trial of moments, in VASP (36 atoms): 335 s on 32 vCPUs (AMD EPYC).", "r²SCAN relaxation of a slab, from a shake, in VASP, 2 runs (36 to 72 atoms): 1,729 to 2,089 s each on 32 vCPUs (AMD EPYC).", "r²SCAN single point of the closed cell, in VASP, 2 runs (36 atoms): 78 to 101 s each on 32 vCPUs (AMD EPYC).", "r²SCAN single point of a slab, in VASP, 7 runs (36 to 72 atoms): 107 to 818 s each on 32 vCPUs (AMD EPYC, Intel Xeon).", "r²SCAN single point of a partly opened cut, in VASP, 11 runs (36 atoms): 76 to 403 s each on 32 vCPUs (AMD EPYC, Intel Xeon).", "PBEsol relaxation of the crystal, in VASP (2 atoms): 9 s on 16 vCPUs (AMD EPYC).", "PBEsol single point of the closed cell, in VASP (36 atoms): 44 s on 32 vCPUs (AMD EPYC).", "PBEsol single point of a slab, in VASP, 4 runs (36 to 72 atoms): 132 to 519 s each on 32 vCPUs (AMD EPYC).", "PBEsol single point of a partly opened cut, in VASP (36 atoms): 78 s on 32 vCPUs (AMD EPYC).", "r²SCAN+rVV10 single point of the closed cell, in VASP (36 atoms): 89 s on 32 vCPUs (AMD EPYC).", "r²SCAN+rVV10 single point of a slab, in VASP, 5 runs (36 to 72 atoms): 291 to 1,069 s each on 32 vCPUs (AMD EPYC, Intel Xeon).", "r²SCAN+rVV10 single point of a partly opened cut, in VASP (36 atoms): 116 s on 32 vCPUs (AMD EPYC).", "HSE06 single point of the closed cell, in VASP (36 atoms): 799 s on 32 vCPUs (AMD EPYC).", "HSE06 single point of a slab, in VASP, 3 runs (36 to 72 atoms): 1,143 to 4,423 s each on 32 vCPUs (AMD EPYC).", "a search of faces in a wider cell on the learned potential PET-MAD, 6 runs (72 atoms): 1,443 to 5,926 s each on 16 vCPUs (AMD EPYC).", "r²SCAN phonons and stiffness of the unstrained crystal, in VASP (32 atoms): 373 s on 32 vCPUs (AMD EPYC)."]}